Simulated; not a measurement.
{"series": "Thermal ALD on Mo(111) with H2O", "what_changes": "the metal's precursor", "about": "These values are gathered from the members' own records, and the series may have further members that aren't given here. A pair of members is compared in the methods that have both. The methods disagree on it if two put it in opposite orders, each by more than any stated margin, and it's otherwise too close to tell if one is within that margin. Signs are counted likewise. A percentage is null where the mean size is within the margin. Agreement between methods doesn't show that they're right.", "quantities": [{"quantity": "the lowest temperature at which the film grows, limited or not, in K", "methods_and_checks": ["Our own mean-field simulations of thermal ALD on one face of the film, every 25 °C from 50 to 650 °C, with rate constants from plane-wave DFT: rev-vdW-DF2's structures and vibrations, and each functional's single points. Doses are 10 Pa of the precursor for 2 s and 100 Pa of each co-reactant for 10 s. optB88-vdW is close kin to rev-vdW-DF2, and RPBE has no dispersion, which can give a molecule a false barrier to landing. The model has only the film's own surface and buries free carbon only where a quantity says so, so it can miss the decomposition that ends a real window. It assumes that by-products never return, so that an uphill cycle can run, that a dose of Si or B limits itself, and that just one layer of a compound film can react in a cycle, and mixes freely. It also assumes that H and a co-reactant's own species don't crowd the precursor's, though in DFT's layers they do. Many windows rest on that, so a note gives rev-vdW-DF2's value with shared crowding where it differs. Each cycle has its own list of steps, whose choice can change a carbon-bearing precursor's growth hundreds of times, and decide whether there is any. A full layer can jam, since a step's products need their whole size in it, which can give a false lack of growth. Growth can be very sensitive to those sizes: making one residue 7% smaller cut one cycle's a hundredfold, and giving fragments that differ only in H their own sizes, in place of one, moved some onsets by over 200 K, in several functionals alike. Growth counts as the film's where it's near its composition, the precursor doesn't go on depositing with its residues, and no one foreign solid stays favoured, with over one atom a nm² of its foreign elements on the face, through all the doses (in unlimited growth, the precursor's) of the last cycle, or of most of the last ones where they swing. One usually is after some dose, so a real film may be impure. Growth doesn't count as self-limited where a longer dose of the precursor, or of a co-reactant with Al or Zn, was found to raise the deposit steeply, to several layers. All four functionals put every checked deposition from a halide, a carbonyl or RuO4 too far uphill, by about half of its enthalpy's mean size, so a lack of growth, or etching, may be false even where they agree. This model missed our pass mark against published processes (70% of each outcome right, and temperatures within 50 K, better than guessing their median and 75% in order). So did an earlier version, whose cases guided its changes. It ran at its own doses, on flat faces, and is fitted to no case, but wasn't built blind to any. Growth counted, self-limited or not, at any temperature that the paper tried, unless one foreign solid stayed favoured. The figures are rev-vdW-DF2's. Its new cases are too few for a pass. Of 6 processes that grew the metal, it grew it in 3, but all of those are just old cases with one more dose. In 6 that grew an oxide or a nitride, it grew no metal, but nothing else either. For 7 precursors, its temperatures of decomposition were a mean 219 K from the published ones (42% of the absolute temperature; +162 K with its sign), or 120 K (23%; +40 K) if their carbon can become graphite, against 85 K for guessing their median. Many of the published ones are only upper bounds, and one is disputed. On the old cases, which are no test of the changes, it grew the metal in 19 of the 24 that did (RPBE in 4, and rev-vdW-DF2 in 2 if every adsorbate crowds every other), and wrongly in 3 of the 11 that didn't. It was off by 78 K (16%; +58 K) in 18 lowest reported temperatures of growth, against 47 K for guessing, and by 267 K (50%; +255 K) in 8 of decomposition, or 126 K (24%; +37 K) with graphite, against 86 K. Temperatures outside 50 to 650 °C count as those ends, and without graphite 9 of the 15 precursors didn't decompose below 650 °C. Most of the processes that grew the metal burn the ligands of Ru, Rh or Ir, and none confirms the model's growth from a chloride, or of a silicide or an aluminide. The model also missed our pass mark on published processes for Co, Cu, Ni, Pt, W and four nitrides, with no silicide or aluminide among them. They were listed beforehand, but the model was then changed after runs on closely related cycles, and a few weren't calculated. In rev-vdW-DF2 it grew the metal in 13 of 15 that did (7 if every adsorbate crowds every other, and 4 in RPBE), though two of those were only a Cu precursor's own decomposition. The count stayed at 13 until more of nitrogen's steps were added, which made it 14, but that came after these results had been seen, so the gain is no test. It grew the metal in just 2 of 12 more that had been set aside as poorer tests. It grew a conducting nitride in 2 of 10 that did, and only from 450 °C. Of 28 that gave an oxide, another nitride or nothing, it wrongly grew the conductor in 11 (4 with that crowding), and nothing in 14. With O₂ or O₃ as the only co-reactant, all 12 processes of Co, Cu, Ni and W really gave oxides, but it gave the metal in 7. It was off by a mean 122 K (23% of the absolute temperature; +89 K with its sign) in 11 lowest reported temperatures of growth, most of all on the nitrides, against 79 K for guessing their median. In 11 temperatures of decomposition, many only bounds and none on Cu or Ni, it was off by 264 K (51%; +264 K), or 135 K (26%; +84 K) with graphite, against 66 K. Those figures count as 650 °C the 2 that didn't grow below that, and the 7 that didn't decompose (1 with graphite)."], "members": [{"member": "Mo((CH3)3CN)2(N(CH3)2)2", "note": "None up to 923 K in RPBE. With shared crowding, none. The cycles already deposit from 498 K in rev-vdW-DF2 (solid MoO2), 523 K in r²SCAN+rVV10 (solid MoO2) and 523 K in optB88-vdW (solid MoO2), and only the favouring of that solid keeps this from counting. How much of it would form wasn't calculated. At 375 °C rev-vdW-DF2 favours solid MoC after Mo((CH3)3CN)2(N(CH3)2)2, by 0.28 eV an atom; and MoO2 after H2O, by 0.63 eV an atom. The model keeps such atoms on top, for another dose to remove, so a real film may be less pure, or that solid. The precursor's carbon has no sink in the model's main runs, so any that stays shuts the face, and limits the growth by assumption. A lack of deposition by the precursor alone, or a window's upper end, is therefore no sign that it's stable. In the other limit, if its carbon can also become graphite with no barrier, which may be too easy, the precursor alone first goes on depositing at 225 °C in rev-vdW-DF2. Only bare C atoms and chains become graphite, so any other fragments can jam the face, and delay that by over 100 K. Near or below the simulated amounts of N* and O*, DFT's layers rebuild the face or react, so their saturation is unsure, and a real face may go on reacting.", "rev-vdW-DF2": 623.0, "r²SCAN+rVV10": 673.0, "optB88-vdW": 648.0}, {"member": "Mo(C6H6)2", "note": "None up to 923 K in RPBE. With shared crowding, none. How much of it would form wasn't calculated. At 375 °C rev-vdW-DF2 favours solid C after Mo(C6H6)2, by 0.51 eV an atom; and MoO2 after H2O, by 0.63 eV an atom. The model keeps such atoms on top, for another dose to remove, so a real film may be less pure, or that solid. The precursor's carbon has no sink in the model's main runs, so any that stays shuts the face, and limits the growth by assumption. A lack of deposition by the precursor alone, or a window's upper end, is therefore no sign that it's stable. In the other limit, if its carbon can also become graphite with no barrier, which may be too easy, the precursor alone first goes on depositing at 250 °C in rev-vdW-DF2. Only bare C atoms and chains become graphite, so any other fragments can jam the face, and delay that by over 100 K. Near or below the simulated amounts of O*, DFT's layers rebuild the face or react, so their saturation is unsure, and a real face may go on reacting.", "rev-vdW-DF2": 598.0, "r²SCAN+rVV10": 648.0, "optB88-vdW": 623.0}, {"member": "Mo(CH2CHCH2)Cp(CO)2", "note": "With shared crowding, none. How much of it would form wasn't calculated. At 375 °C rev-vdW-DF2 favours solid C after Mo(CH2CHCH2)Cp(CO)2, by 0.48 eV an atom; and MoO2 after H2O, by 0.63 eV an atom. The model keeps such atoms on top, for another dose to remove, so a real film may be less pure, or that solid. As the precursor lands, a ligand already lets go of much of its hold on the metal, so its binding includes that, and its first barriers aren't those of the whole molecule. Whether a search finds such a form is partly chance, and can make similar precursors' binding differ by over 2 eV. The precursor's carbon has no sink in the model's main runs, so any that stays shuts the face, and limits the growth by assumption. A lack of deposition by the precursor alone, or a window's upper end, is therefore no sign that it's stable. In the other limit, if its carbon can also become graphite with no barrier, which may be too easy, the precursor alone first goes on depositing at 150 °C in rev-vdW-DF2. Only bare C atoms and chains become graphite, so any other fragments can jam the face, and delay that by over 100 K. At 150 to 200 °C in rev-vdW-DF2; 175 to 225 °C in r²SCAN+rVV10; 175 °C in optB88-vdW the cycles don't settle, but swing, and their mean is given. Such swings need the model's uniform layer, and may not be real. Near or below the simulated amounts of O*, DFT's layers rebuild the face or react, so their saturation is unsure, and a real face may go on reacting.", "rev-vdW-DF2": 598.0, "r²SCAN+rVV10": 648.0, "optB88-vdW": 598.0, "RPBE": 548.0}, {"member": "Mo(CO)6", "note": "None up to 923 K in rev-vdW-DF2, r²SCAN+rVV10, optB88-vdW and RPBE. How much of it would form wasn't calculated. At 200 °C in RPBE the deposit rises in step with the precursor's dose, though the precursor alone deposits almost nothing. That run has only the shared steps, and may crowd the precursor's own O, N or Si differently, so either result may be false. The precursor's carbon has no sink in the model's main runs, so any that stays shuts the face, and limits the growth by assumption. A lack of deposition by the precursor alone, or a window's upper end, is therefore no sign that it's stable. In the other limit, if its carbon can also become graphite with no barrier, which may be too easy, the precursor alone first goes on depositing at 100 °C in rev-vdW-DF2. Only bare C atoms and chains become graphite, so any other fragments can jam the face, and delay that by over 100 K. In r²SCAN+rVV10 the equations couldn't be integrated at some temperatures up to 400 °C, which count as giving no growth. Near or below the simulated amounts of O*, DFT's layers rebuild the face or react, so their saturation is unsure, and a real face may go on reacting."}, {"member": "Mo(N(CH3)2)4", "note": "None up to 923 K in RPBE. With shared crowding, none. The cycles already deposit from 498 K in rev-vdW-DF2 (solid MoO2), 523 K in r²SCAN+rVV10 (solid MoO2) and 498 K in optB88-vdW (solid MoO2), and only the favouring of that solid keeps this from counting. How much of it would form wasn't calculated. At 375 °C rev-vdW-DF2 favours solid MoC after Mo(N(CH3)2)4, by 0.28 eV an atom; and MoO2 after H2O, by 0.63 eV an atom. The model keeps such atoms on top, for another dose to remove, so a real film may be less pure, or that solid. The precursor's carbon has no sink in the model's main runs, so any that stays shuts the face, and limits the growth by assumption. A lack of deposition by the precursor alone, or a window's upper end, is therefore no sign that it's stable. In the other limit, if its carbon can also become graphite with no barrier, which may be too easy, the precursor alone first goes on depositing at 225 °C in rev-vdW-DF2. Only bare C atoms and chains become graphite, so any other fragments can jam the face, and delay that by over 100 K. Near or below the simulated amounts of N* and O*, DFT's layers rebuild the face or react, so their saturation is unsure, and a real face may go on reacting.", "rev-vdW-DF2": 623.0, "r²SCAN+rVV10": 673.0, "optB88-vdW": 648.0}, {"member": "Mo(PhEt)2", "note": "None up to 923 K in RPBE. With shared crowding, none. How much of it would form wasn't calculated. At 375 °C rev-vdW-DF2 favours solid MoC after Mo(PhEt)2, by 0.30 eV an atom; and MoO2 after H2O, by 0.63 eV an atom. The model keeps such atoms on top, for another dose to remove, so a real film may be less pure, or that solid. At 525 °C in rev-vdW-DF2; 325 °C in r²SCAN+rVV10; 175 and 500 °C in optB88-vdW the deposit rises in step with the precursor's dose, though the precursor alone deposits almost nothing. That run has only the shared steps, and may crowd the precursor's own O, N or Si differently, so either result may be false. As the precursor lands, a ligand already lets go of much of its hold on the metal, so its binding includes that, and its first barriers aren't those of the whole molecule. Whether a search finds such a form is partly chance, and can make similar precursors' binding differ by over 2 eV. The precursor's carbon has no sink in the model's main runs, so any that stays shuts the face, and limits the growth by assumption. A lack of deposition by the precursor alone, or a window's upper end, is therefore no sign that it's stable. In the other limit, if its carbon can also become graphite with no barrier, which may be too easy, the precursor alone first goes on depositing at 50 °C in rev-vdW-DF2. Only bare C atoms and chains become graphite, so any other fragments can jam the face, and delay that by over 100 K. Growth counts as self-limited at 375 to 500 °C in rev-vdW-DF2; 175 and 400 to 550 °C in r²SCAN+rVV10; 375 to 475 °C in optB88-vdW, though it's unlimited at a lower temperature. Only thresholds tell the two apart, so it may still rise in step with the dose. Near or below the simulated amounts of O*, DFT's layers rebuild the face or react, so their saturation is unsure, and a real face may go on reacting.", "rev-vdW-DF2": 623.0, "r²SCAN+rVV10": 673.0, "optB88-vdW": 648.0}, {"member": "MoCl4", "note": "None up to 923 K in rev-vdW-DF2, r²SCAN+rVV10, optB88-vdW and RPBE. MoO2 leaves as fast as its vapour pressure in the model allows at 600 to 650 °C in RPBE. That rate is an upper bound, and the pressure can be several powers of ten off, so any etching, onset or end of growth there is unsure. Up to 400 °C the film is etched as MoO2Cl2 in only some functionals (325 to 350 °C in RPBE), so that may be their error. Near or below the simulated amounts of O*, DFT's layers rebuild the face or react, so their saturation is unsure, and a real face may go on reacting."}, {"member": "MoCl5", "note": "None up to 923 K in rev-vdW-DF2, r²SCAN+rVV10, optB88-vdW and RPBE. MoO2 leaves as fast as its vapour pressure in the model allows at 600 to 650 °C in RPBE. That rate is an upper bound, and the pressure can be several powers of ten off, so any etching, onset or end of growth there is unsure. Up to 400 °C the film is etched as MoCl4 in only some functionals (200 to 400 °C in RPBE), so that may be their error. Near or below the simulated amounts of Cl* and O*, DFT's layers rebuild the face or react, so their saturation is unsure, and a real face may go on reacting."}, {"member": "MoCp(CO)2(NO)", "note": "With shared crowding, none. How much of it would form wasn't calculated. At 375 °C rev-vdW-DF2 favours solid C after MoCp(CO)2(NO), by 0.70 eV an atom; and MoO2 after H2O, by 0.63 eV an atom. The model keeps such atoms on top, for another dose to remove, so a real film may be less pure, or that solid. As the precursor lands, a ligand already lets go of much of its hold on the metal, so its binding includes that, and its first barriers aren't those of the whole molecule. Whether a search finds such a form is partly chance, and can make similar precursors' binding differ by over 2 eV. The precursor's carbon has no sink in the model's main runs, so any that stays shuts the face, and limits the growth by assumption. A lack of deposition by the precursor alone, or a window's upper end, is therefore no sign that it's stable. In the other limit, if its carbon can also become graphite with no barrier, which may be too easy, the precursor alone first goes on depositing at 300 °C in rev-vdW-DF2. Only bare C atoms and chains become graphite, so any other fragments can jam the face, and delay that by over 100 K. Near or below the simulated amounts of N* and O*, DFT's layers rebuild the face or react, so their saturation is unsure, and a real face may go on reacting.", "rev-vdW-DF2": 598.0, "r²SCAN+rVV10": 648.0, "optB88-vdW": 623.0, "RPBE": 523.0}, {"member": "MoF6", "note": "None up to 923 K in rev-vdW-DF2, r²SCAN+rVV10, optB88-vdW and RPBE. MoO2 leaves as fast as its vapour pressure in the model allows at 600 to 650 °C in RPBE. That rate is an upper bound, and the pressure can be several powers of ten off, so any etching, onset or end of growth there is unsure. Up to 400 °C the film is etched as MoF5 in only some functionals (175 to 325 °C in RPBE), so that may be their error. Up to 400 °C the film is etched as MoF4 in only some functionals (350 to 400 °C in RPBE), so that may be their error. Near or below the simulated amounts of F* and O*, DFT's layers rebuild the face or react, so their saturation is unsure, and a real face may go on reacting."}, {"member": "MoH2Cp2", "note": "With shared crowding, none. How much of it would form wasn't calculated. At 350 °C rev-vdW-DF2 favours solid C after MoH2Cp2, by 0.56 eV an atom; and MoO2 after H2O, by 0.62 eV an atom. The model keeps such atoms on top, for another dose to remove, so a real film may be less pure, or that solid. As the precursor lands, a ligand already lets go of much of its hold on the metal, so its binding includes that, and its first barriers aren't those of the whole molecule. Whether a search finds such a form is partly chance, and can make similar precursors' binding differ by over 2 eV. The precursor's carbon has no sink in the model's main runs, so any that stays shuts the face, and limits the growth by assumption. A lack of deposition by the precursor alone, or a window's upper end, is therefore no sign that it's stable. In the other limit, if its carbon can also become graphite with no barrier, which may be too easy, the precursor alone first goes on depositing at 125 °C in rev-vdW-DF2. Only bare C atoms and chains become graphite, so any other fragments can jam the face, and delay that by over 100 K. At 175 °C in rev-vdW-DF2 the cycles don't settle, but swing, and their mean is given. Such swings need the model's uniform layer, and may not be real. Near or below the simulated amounts of O*, DFT's layers rebuild the face or react, so their saturation is unsure, and a real face may go on reacting.", "rev-vdW-DF2": 573.0, "r²SCAN+rVV10": 623.0, "optB88-vdW": 598.0, "RPBE": 573.0}, {"member": "MoO2(acac)2", "note": "None up to 923 K in rev-vdW-DF2, r²SCAN+rVV10, optB88-vdW and RPBE. As the precursor lands, a ligand already lets go of much of its hold on the metal, so its binding includes that, and its first barriers aren't those of the whole molecule. Whether a search finds such a form is partly chance, and can make similar precursors' binding differ by over 2 eV. The precursor's carbon has no sink in the model's main runs, so any that stays shuts the face, and limits the growth by assumption. A lack of deposition by the precursor alone, or a window's upper end, is therefore no sign that it's stable. In the other limit, if its carbon can also become graphite with no barrier, which may be too easy, the precursor alone first goes on depositing at 475 °C in rev-vdW-DF2. Only bare C atoms and chains become graphite, so any other fragments can jam the face, and delay that by over 100 K. MoO3 leaves as fast as its vapour pressure in the model allows at 625 to 650 °C in rev-vdW-DF2; 300 to 350 °C in RPBE. That rate is an upper bound, and the pressure can be several powers of ten off, so any etching, onset or end of growth there is unsure. Up to 400 °C the film is etched as MoO3 in only some functionals (325 to 400 °C in RPBE), so that may be their error. At 325 °C that gas's vapour pressure is about 1e-17 Pa in rev-vdW-DF2, 1e-21 Pa in r²SCAN+rVV10, 1e-19 Pa in optB88-vdW and 1e-6 Pa in RPBE. In rev-vdW-DF2 at 175 to 650 °C the cycles leave over 1.5 units of adsorbed oxide on each nm². Its crowding is from DFT's layers, which from 5 or 6 units a nm² are two storeys of linked oxide, so a real face may go on oxidising. Those curves are unsure among O*, and any oxyhalides keep their footprints. Near or below the simulated amounts of O*, DFT's layers rebuild the face or react, so their saturation is unsure, and a real face may go on reacting."}, {"member": "MoO2Br2", "note": "None up to 923 K in rev-vdW-DF2, r²SCAN+rVV10, optB88-vdW and RPBE. MoO2Br or MoO3 leaves as fast as its vapour pressure in the model allows at 625 to 650 °C in rev-vdW-DF2; 525 to 550 °C in r²SCAN+rVV10; 500 to 525 °C in optB88-vdW; 300 to 350 °C in RPBE. That rate is an upper bound, and the pressure can be several powers of ten off, so any etching, onset or end of growth there is unsure. Up to 400 °C the film is etched as MoO3 in only some functionals (325 to 400 °C in RPBE), so that may be their error. At 325 °C that gas's vapour pressure is about 1e-17 Pa in rev-vdW-DF2, 1e-21 Pa in r²SCAN+rVV10, 1e-19 Pa in optB88-vdW and 1e-6 Pa in RPBE. In rev-vdW-DF2 at 125 to 650 °C the cycles leave over 1.5 units of adsorbed oxide on each nm². Its crowding is from DFT's layers, which from 5 or 6 units a nm² are two storeys of linked oxide, so a real face may go on oxidising. Those curves are unsure among O*, and any oxyhalides keep their footprints. Near or below the simulated amounts of O*, DFT's layers rebuild the face or react, so their saturation is unsure, and a real face may go on reacting."}, {"member": "MoO2Cl2", "note": "None up to 923 K in rev-vdW-DF2, r²SCAN+rVV10, optB88-vdW and RPBE. MoO2Cl or MoO3 leaves as fast as its vapour pressure in the model allows at 625 to 650 °C in rev-vdW-DF2; 500 °C in r²SCAN+rVV10; 300 to 350 °C in RPBE. That rate is an upper bound, and the pressure can be several powers of ten off, so any etching, onset or end of growth there is unsure. Up to 400 °C the film is etched as MoO3 in only some functionals (325 to 400 °C in RPBE), so that may be their error. At 325 °C that gas's vapour pressure is about 1e-17 Pa in rev-vdW-DF2, 1e-21 Pa in r²SCAN+rVV10, 1e-19 Pa in optB88-vdW and 1e-6 Pa in RPBE. Up to 400 °C the film is etched as MoO2Cl in only some functionals (300 °C in RPBE), so that may be their error. At 300 °C that gas's vapour pressure is about 1e-11 Pa in rev-vdW-DF2, 1e-13 Pa in r²SCAN+rVV10, 1e-12 Pa in optB88-vdW and 1e1 Pa in RPBE. In rev-vdW-DF2 at 125 to 650 °C the cycles leave over 1.5 units of adsorbed oxide on each nm². Its crowding is from DFT's layers, which from 5 or 6 units a nm² are two storeys of linked oxide, so a real face may go on oxidising. Those curves are unsure among O*, and any oxyhalides keep their footprints. Near or below the simulated amounts of O*, DFT's layers rebuild the face or react, so their saturation is unsure, and a real face may go on reacting."}, {"member": "MoO2I2", "note": "None up to 923 K in rev-vdW-DF2, r²SCAN+rVV10, optB88-vdW and RPBE. MoO2I or MoO3 leaves as fast as its vapour pressure in the model allows at 550 and 625 to 650 °C in rev-vdW-DF2; 550 to 650 °C in optB88-vdW; 300 to 350 °C in RPBE. That rate is an upper bound, and the pressure can be several powers of ten off, so any etching, onset or end of growth there is unsure. In rev-vdW-DF2 MoO2I2's dose is over 10,000 times its vapour pressure at 50 to 75 °C, so it would probably just condense there. The model doesn't let it, so any growth there may be false. Up to 400 °C the film is etched as MoO3 in only some functionals (325 to 400 °C in RPBE), so that may be their error. At 325 °C that gas's vapour pressure is about 1e-17 Pa in rev-vdW-DF2, 1e-21 Pa in r²SCAN+rVV10, 1e-19 Pa in optB88-vdW and 1e-6 Pa in RPBE. In rev-vdW-DF2 at 150 to 650 °C the cycles leave over 1.5 units of adsorbed oxide on each nm². Its crowding is from DFT's layers, which from 5 or 6 units a nm² are two storeys of linked oxide, so a real face may go on oxidising. Those curves are unsure among O*, and any oxyhalides keep their footprints. Near or below the simulated amounts of O*, DFT's layers rebuild the face or react, so their saturation is unsure, and a real face may go on reacting."}, {"member": "MoOCl4", "note": "None up to 923 K in rev-vdW-DF2, r²SCAN+rVV10, optB88-vdW and RPBE. MoO3 leaves as fast as its vapour pressure in the model allows at 625 to 650 °C in rev-vdW-DF2. That rate is an upper bound, and the pressure can be several powers of ten off, so any etching, onset or end of growth there is unsure. Up to 400 °C the film is etched as MoO2Cl2 in only some functionals (175 °C in rev-vdW-DF2; 225 °C in optB88-vdW), so that may be their error. Up to 400 °C the film is etched as MoCl4 in only some functionals (200 °C in optB88-vdW; 150 to 400 °C in RPBE), so that may be their error. In rev-vdW-DF2 at 175 to 650 °C the cycles leave over 1.5 units of adsorbed oxide on each nm². Its crowding is from DFT's layers, which from 5 or 6 units a nm² are two storeys of linked oxide, so a real face may go on oxidising. Those curves are unsure among O*, and any oxyhalides keep their footprints. Near or below the simulated amounts of Cl*, DFT's layers rebuild the face or react, so their saturation is unsure, and a real face may go on reacting."}], "agreement": {"margin": 25.0, "all methods but RPBE": {"on_each_member's_sign": {"agree": 7, "disagree": 0}, "on_each_pair's_order": {"agree": 3, "disagree": 0, "too_close_to_tell": 18}}, "all methods": {"on_each_member's_sign": {"agree": 7, "disagree": 0}, "on_each_pair's_order": {"agree": 3, "disagree": 0, "too_close_to_tell": 18}}, "r²SCAN+rVV10 against rev-vdW-DF2": {"on_each_member's_sign": {"agree": 7, "disagree": 0}, "on_each_pair's_order": {"agree": 3, "disagree": 0, "too_close_to_tell": 18}, "mean_absolute_difference_as_percent_of_the_mean_size": 8.3, "mean_absolute_difference_in_changes_between_members_as_percent_of_their_mean_size": null}, "optB88-vdW against rev-vdW-DF2": {"on_each_member's_sign": {"agree": 7, "disagree": 0}, "on_each_pair's_order": {"agree": 3, "disagree": 0, "too_close_to_tell": 18}, "mean_difference": 21.4, "mean_absolute_difference_as_percent_of_the_mean_size": 3.5, "mean_absolute_difference_in_changes_between_members_as_percent_of_their_mean_size": null}, "RPBE against rev-vdW-DF2": {"on_each_member's_sign": {"agree": 3, "disagree": 0}, "on_each_pair's_order": {"agree": 0, "disagree": 0, "too_close_to_tell": 3}, "mean_difference": -41.7, "mean_absolute_difference_as_percent_of_the_mean_size": 7.1, "mean_absolute_difference_in_changes_between_members_as_percent_of_their_mean_size": null}}}, {"quantity": "the lowest temperature at which the precursor by itself goes on depositing its metal, or a carbide, nitride, oxide or phosphide of it, in K", "methods_and_checks": ["Our own mean-field simulations of thermal ALD on one face of the film, every 25 °C from 50 to 650 °C, with rate constants from plane-wave DFT: rev-vdW-DF2's structures and vibrations, and each functional's single points. Doses are 10 Pa of the precursor for 2 s and 100 Pa of each co-reactant for 10 s. optB88-vdW is close kin to rev-vdW-DF2, and RPBE has no dispersion, which can give a molecule a false barrier to landing. The model has only the film's own surface and buries free carbon only where a quantity says so, so it can miss the decomposition that ends a real window. It assumes that by-products never return, so that an uphill cycle can run, that a dose of Si or B limits itself, and that just one layer of a compound film can react in a cycle, and mixes freely. It also assumes that H and a co-reactant's own species don't crowd the precursor's, though in DFT's layers they do. Many windows rest on that, so a note gives rev-vdW-DF2's value with shared crowding where it differs. Each cycle has its own list of steps, whose choice can change a carbon-bearing precursor's growth hundreds of times, and decide whether there is any. A full layer can jam, since a step's products need their whole size in it, which can give a false lack of growth. Growth can be very sensitive to those sizes: making one residue 7% smaller cut one cycle's a hundredfold, and giving fragments that differ only in H their own sizes, in place of one, moved some onsets by over 200 K, in several functionals alike. Growth counts as the film's where it's near its composition, the precursor doesn't go on depositing with its residues, and no one foreign solid stays favoured, with over one atom a nm² of its foreign elements on the face, through all the doses (in unlimited growth, the precursor's) of the last cycle, or of most of the last ones where they swing. One usually is after some dose, so a real film may be impure. Growth doesn't count as self-limited where a longer dose of the precursor, or of a co-reactant with Al or Zn, was found to raise the deposit steeply, to several layers. All four functionals put every checked deposition from a halide, a carbonyl or RuO4 too far uphill, by about half of its enthalpy's mean size, so a lack of growth, or etching, may be false even where they agree. This model missed our pass mark against published processes (70% of each outcome right, and temperatures within 50 K, better than guessing their median and 75% in order). So did an earlier version, whose cases guided its changes. It ran at its own doses, on flat faces, and is fitted to no case, but wasn't built blind to any. Growth counted, self-limited or not, at any temperature that the paper tried, unless one foreign solid stayed favoured. The figures are rev-vdW-DF2's. Its new cases are too few for a pass. Of 6 processes that grew the metal, it grew it in 3, but all of those are just old cases with one more dose. In 6 that grew an oxide or a nitride, it grew no metal, but nothing else either. For 7 precursors, its temperatures of decomposition were a mean 219 K from the published ones (42% of the absolute temperature; +162 K with its sign), or 120 K (23%; +40 K) if their carbon can become graphite, against 85 K for guessing their median. Many of the published ones are only upper bounds, and one is disputed. On the old cases, which are no test of the changes, it grew the metal in 19 of the 24 that did (RPBE in 4, and rev-vdW-DF2 in 2 if every adsorbate crowds every other), and wrongly in 3 of the 11 that didn't. It was off by 78 K (16%; +58 K) in 18 lowest reported temperatures of growth, against 47 K for guessing, and by 267 K (50%; +255 K) in 8 of decomposition, or 126 K (24%; +37 K) with graphite, against 86 K. Temperatures outside 50 to 650 °C count as those ends, and without graphite 9 of the 15 precursors didn't decompose below 650 °C. Most of the processes that grew the metal burn the ligands of Ru, Rh or Ir, and none confirms the model's growth from a chloride, or of a silicide or an aluminide. The model also missed our pass mark on published processes for Co, Cu, Ni, Pt, W and four nitrides, with no silicide or aluminide among them. They were listed beforehand, but the model was then changed after runs on closely related cycles, and a few weren't calculated. In rev-vdW-DF2 it grew the metal in 13 of 15 that did (7 if every adsorbate crowds every other, and 4 in RPBE), though two of those were only a Cu precursor's own decomposition. The count stayed at 13 until more of nitrogen's steps were added, which made it 14, but that came after these results had been seen, so the gain is no test. It grew the metal in just 2 of 12 more that had been set aside as poorer tests. It grew a conducting nitride in 2 of 10 that did, and only from 450 °C. Of 28 that gave an oxide, another nitride or nothing, it wrongly grew the conductor in 11 (4 with that crowding), and nothing in 14. With O₂ or O₃ as the only co-reactant, all 12 processes of Co, Cu, Ni and W really gave oxides, but it gave the metal in 7. It was off by a mean 122 K (23% of the absolute temperature; +89 K with its sign) in 11 lowest reported temperatures of growth, most of all on the nitrides, against 79 K for guessing their median. In 11 temperatures of decomposition, many only bounds and none on Cu or Ni, it was off by 264 K (51%; +264 K), or 135 K (26%; +84 K) with graphite, against 66 K. Those figures count as 650 °C the 2 that didn't grow below that, and the 7 that didn't decompose (1 with graphite)."], "members": [{"member": "Mo((CH3)3CN)2(N(CH3)2)2", "note": "No temperature can be given in rev-vdW-DF2, r²SCAN+rVV10, optB88-vdW and RPBE. With shared crowding, 498 K. The precursor's carbon has no sink in the model's main runs, so any that stays shuts the face, and limits the growth by assumption. A lack of deposition by the precursor alone, or a window's upper end, is therefore no sign that it's stable. In the other limit, if its carbon can also become graphite with no barrier, which may be too easy, the precursor alone first goes on depositing at 225 °C in rev-vdW-DF2. Only bare C atoms and chains become graphite, so any other fragments can jam the face, and delay that by over 100 K. Near or below the simulated amounts of N*, DFT's layers rebuild the face or react, so their saturation is unsure, and a real face may go on reacting."}, {"member": "Mo(C6H6)2", "note": "No temperature can be given in rev-vdW-DF2, r²SCAN+rVV10, optB88-vdW and RPBE. The precursor's carbon has no sink in the model's main runs, so any that stays shuts the face, and limits the growth by assumption. A lack of deposition by the precursor alone, or a window's upper end, is therefore no sign that it's stable. In the other limit, if its carbon can also become graphite with no barrier, which may be too easy, the precursor alone first goes on depositing at 250 °C in rev-vdW-DF2. Only bare C atoms and chains become graphite, so any other fragments can jam the face, and delay that by over 100 K."}, {"member": "Mo(CH2CHCH2)Cp(CO)2", "note": "No temperature can be given in rev-vdW-DF2, r²SCAN+rVV10, optB88-vdW and RPBE. As the precursor lands, a ligand already lets go of much of its hold on the metal, so its binding includes that, and its first barriers aren't those of the whole molecule. Whether a search finds such a form is partly chance, and can make similar precursors' binding differ by over 2 eV. The precursor's carbon has no sink in the model's main runs, so any that stays shuts the face, and limits the growth by assumption. A lack of deposition by the precursor alone, or a window's upper end, is therefore no sign that it's stable. In the other limit, if its carbon can also become graphite with no barrier, which may be too easy, the precursor alone first goes on depositing at 150 °C in rev-vdW-DF2. Only bare C atoms and chains become graphite, so any other fragments can jam the face, and delay that by over 100 K. Near or below the simulated amounts of O*, DFT's layers rebuild the face or react, so their saturation is unsure, and a real face may go on reacting."}, {"member": "Mo(CO)6", "note": "At 200 °C in RPBE the deposit rises in step with the precursor's dose, though the precursor alone deposits almost nothing. That run has only the shared steps, and may crowd the precursor's own O, N or Si differently, so either result may be false. The precursor's carbon has no sink in the model's main runs, so any that stays shuts the face, and limits the growth by assumption. A lack of deposition by the precursor alone, or a window's upper end, is therefore no sign that it's stable. In the other limit, if its carbon can also become graphite with no barrier, which may be too easy, the precursor alone first goes on depositing at 100 °C in rev-vdW-DF2. Only bare C atoms and chains become graphite, so any other fragments can jam the face, and delay that by over 100 K. In r²SCAN+rVV10 the equations couldn't be integrated at some temperatures up to 400 °C, which count as giving no growth. Near or below the simulated amounts of O*, DFT's layers rebuild the face or react, so their saturation is unsure, and a real face may go on reacting.", "rev-vdW-DF2": 373.0, "r²SCAN+rVV10": 373.0, "optB88-vdW": 373.0, "RPBE": 498.0}, {"member": "Mo(N(CH3)2)4", "note": "No temperature can be given in rev-vdW-DF2, r²SCAN+rVV10, optB88-vdW and RPBE. With shared crowding, 448 K. The precursor's carbon has no sink in the model's main runs, so any that stays shuts the face, and limits the growth by assumption. A lack of deposition by the precursor alone, or a window's upper end, is therefore no sign that it's stable. In the other limit, if its carbon can also become graphite with no barrier, which may be too easy, the precursor alone first goes on depositing at 225 °C in rev-vdW-DF2. Only bare C atoms and chains become graphite, so any other fragments can jam the face, and delay that by over 100 K. Near or below the simulated amounts of N*, DFT's layers rebuild the face or react, so their saturation is unsure, and a real face may go on reacting."}, {"member": "Mo(PhEt)2", "note": "No temperature can be given in RPBE. Perhaps lower in rev-vdW-DF2 and r²SCAN+rVV10. At 525 °C in rev-vdW-DF2; 325 °C in r²SCAN+rVV10; 175 and 500 °C in optB88-vdW the deposit rises in step with the precursor's dose, though the precursor alone deposits almost nothing. That run has only the shared steps, and may crowd the precursor's own O, N or Si differently, so either result may be false. As the precursor lands, a ligand already lets go of much of its hold on the metal, so its binding includes that, and its first barriers aren't those of the whole molecule. Whether a search finds such a form is partly chance, and can make similar precursors' binding differ by over 2 eV. The precursor's carbon has no sink in the model's main runs, so any that stays shuts the face, and limits the growth by assumption. A lack of deposition by the precursor alone, or a window's upper end, is therefore no sign that it's stable. In the other limit, if its carbon can also become graphite with no barrier, which may be too easy, the precursor alone first goes on depositing at 50 °C in rev-vdW-DF2. Only bare C atoms and chains become graphite, so any other fragments can jam the face, and delay that by over 100 K."}, {"member": "MoCl4", "note": "None up to 923 K in rev-vdW-DF2, r²SCAN+rVV10, optB88-vdW and RPBE."}, {"member": "MoCl5", "note": "None up to 923 K in rev-vdW-DF2, r²SCAN+rVV10, optB88-vdW and RPBE. Near or below the simulated amounts of Cl*, DFT's layers rebuild the face or react, so their saturation is unsure, and a real face may go on reacting."}, {"member": "MoCp(CO)2(NO)", "note": "No temperature can be given in rev-vdW-DF2, r²SCAN+rVV10, optB88-vdW and RPBE. As the precursor lands, a ligand already lets go of much of its hold on the metal, so its binding includes that, and its first barriers aren't those of the whole molecule. Whether a search finds such a form is partly chance, and can make similar precursors' binding differ by over 2 eV. The precursor's carbon has no sink in the model's main runs, so any that stays shuts the face, and limits the growth by assumption. A lack of deposition by the precursor alone, or a window's upper end, is therefore no sign that it's stable. In the other limit, if its carbon can also become graphite with no barrier, which may be too easy, the precursor alone first goes on depositing at 300 °C in rev-vdW-DF2. Only bare C atoms and chains become graphite, so any other fragments can jam the face, and delay that by over 100 K. Near or below the simulated amounts of N* and O*, DFT's layers rebuild the face or react, so their saturation is unsure, and a real face may go on reacting."}, {"member": "MoF6", "note": "None up to 923 K in rev-vdW-DF2, r²SCAN+rVV10, optB88-vdW and RPBE. Near or below the simulated amounts of F*, DFT's layers rebuild the face or react, so their saturation is unsure, and a real face may go on reacting."}, {"member": "MoH2Cp2", "note": "No temperature can be given in rev-vdW-DF2, r²SCAN+rVV10, optB88-vdW and RPBE. As the precursor lands, a ligand already lets go of much of its hold on the metal, so its binding includes that, and its first barriers aren't those of the whole molecule. Whether a search finds such a form is partly chance, and can make similar precursors' binding differ by over 2 eV. The precursor's carbon has no sink in the model's main runs, so any that stays shuts the face, and limits the growth by assumption. A lack of deposition by the precursor alone, or a window's upper end, is therefore no sign that it's stable. In the other limit, if its carbon can also become graphite with no barrier, which may be too easy, the precursor alone first goes on depositing at 125 °C in rev-vdW-DF2. Only bare C atoms and chains become graphite, so any other fragments can jam the face, and delay that by over 100 K."}, {"member": "MoO2(acac)2", "note": "No temperature can be given in rev-vdW-DF2, r²SCAN+rVV10, optB88-vdW and RPBE. As the precursor lands, a ligand already lets go of much of its hold on the metal, so its binding includes that, and its first barriers aren't those of the whole molecule. Whether a search finds such a form is partly chance, and can make similar precursors' binding differ by over 2 eV. The precursor's carbon has no sink in the model's main runs, so any that stays shuts the face, and limits the growth by assumption. A lack of deposition by the precursor alone, or a window's upper end, is therefore no sign that it's stable. In the other limit, if its carbon can also become graphite with no barrier, which may be too easy, the precursor alone first goes on depositing at 475 °C in rev-vdW-DF2. Only bare C atoms and chains become graphite, so any other fragments can jam the face, and delay that by over 100 K. In rev-vdW-DF2 at 175 to 650 °C the cycles leave over 1.5 units of adsorbed oxide on each nm². Its crowding is from DFT's layers, which from 5 or 6 units a nm² are two storeys of linked oxide, so a real face may go on oxidising. Those curves are unsure among O*, and any oxyhalides keep their footprints. Near or below the simulated amounts of O*, DFT's layers rebuild the face or react, so their saturation is unsure, and a real face may go on reacting."}, {"member": "MoO2Br2", "note": "None up to 923 K in RPBE. MoO2Br leaves as fast as its vapour pressure in the model allows at 525 to 550 °C in r²SCAN+rVV10; 500 to 525 °C in optB88-vdW. That rate is an upper bound, and the pressure can be several powers of ten off, so any etching, onset or end of growth there is unsure. In rev-vdW-DF2 at 125 to 650 °C the cycles leave over 1.5 units of adsorbed oxide on each nm². Its crowding is from DFT's layers, which from 5 or 6 units a nm² are two storeys of linked oxide, so a real face may go on oxidising. Those curves are unsure among O*, and any oxyhalides keep their footprints. Near or below the simulated amounts of O*, DFT's layers rebuild the face or react, so their saturation is unsure, and a real face may go on reacting.", "rev-vdW-DF2": 748.0, "r²SCAN+rVV10": 898.0, "optB88-vdW": 773.0}, {"member": "MoO2Cl2", "note": "None up to 923 K in rev-vdW-DF2, r²SCAN+rVV10, optB88-vdW and RPBE. MoO2Cl leaves as fast as its vapour pressure in the model allows at 500 °C in r²SCAN+rVV10. That rate is an upper bound, and the pressure can be several powers of ten off, so any etching, onset or end of growth there is unsure. In rev-vdW-DF2 at 125 to 650 °C the cycles leave over 1.5 units of adsorbed oxide on each nm². Its crowding is from DFT's layers, which from 5 or 6 units a nm² are two storeys of linked oxide, so a real face may go on oxidising. Those curves are unsure among O*, and any oxyhalides keep their footprints. Near or below the simulated amounts of O*, DFT's layers rebuild the face or react, so their saturation is unsure, and a real face may go on reacting."}, {"member": "MoO2I2", "note": "None up to 923 K in RPBE. MoO2I or MoO3 leaves as fast as its vapour pressure in the model allows at 550 and 650 °C in rev-vdW-DF2; 550 to 650 °C in optB88-vdW. That rate is an upper bound, and the pressure can be several powers of ten off, so any etching, onset or end of growth there is unsure. In rev-vdW-DF2 MoO2I2's dose is over 10,000 times its vapour pressure at 50 to 75 °C, so it would probably just condense there. The model doesn't let it, so any growth there may be false. In rev-vdW-DF2 at 150 to 650 °C the cycles leave over 1.5 units of adsorbed oxide on each nm². Its crowding is from DFT's layers, which from 5 or 6 units a nm² are two storeys of linked oxide, so a real face may go on oxidising. Those curves are unsure among O*, and any oxyhalides keep their footprints. Near or below the simulated amounts of O*, DFT's layers rebuild the face or react, so their saturation is unsure, and a real face may go on reacting.", "rev-vdW-DF2": 523.0, "r²SCAN+rVV10": 573.0, "optB88-vdW": 498.0}, {"member": "MoOCl4", "note": "None up to 923 K in rev-vdW-DF2, r²SCAN+rVV10, optB88-vdW and RPBE. In rev-vdW-DF2 at 175 to 650 °C the cycles leave over 1.5 units of adsorbed oxide on each nm². Its crowding is from DFT's layers, which from 5 or 6 units a nm² are two storeys of linked oxide, so a real face may go on oxidising. Those curves are unsure among O*, and any oxyhalides keep their footprints. Near or below the simulated amounts of Cl*, DFT's layers rebuild the face or react, so their saturation is unsure, and a real face may go on reacting."}]}, {"quantity": "the lowest temperature at which one dose of the precursor by itself leaves a C atom a nm² in broken ligands, in K", "methods_and_checks": ["Our own mean-field simulations of thermal ALD on one face of the film, every 25 °C from 50 to 650 °C, with rate constants from plane-wave DFT: rev-vdW-DF2's structures and vibrations, and each functional's single points. Doses are 10 Pa of the precursor for 2 s and 100 Pa of each co-reactant for 10 s. optB88-vdW is close kin to rev-vdW-DF2, and RPBE has no dispersion, which can give a molecule a false barrier to landing. The model has only the film's own surface and buries free carbon only where a quantity says so, so it can miss the decomposition that ends a real window. It assumes that by-products never return, so that an uphill cycle can run, that a dose of Si or B limits itself, and that just one layer of a compound film can react in a cycle, and mixes freely. It also assumes that H and a co-reactant's own species don't crowd the precursor's, though in DFT's layers they do. Many windows rest on that, so a note gives rev-vdW-DF2's value with shared crowding where it differs. Each cycle has its own list of steps, whose choice can change a carbon-bearing precursor's growth hundreds of times, and decide whether there is any. A full layer can jam, since a step's products need their whole size in it, which can give a false lack of growth. Growth can be very sensitive to those sizes: making one residue 7% smaller cut one cycle's a hundredfold, and giving fragments that differ only in H their own sizes, in place of one, moved some onsets by over 200 K, in several functionals alike. Growth counts as the film's where it's near its composition, the precursor doesn't go on depositing with its residues, and no one foreign solid stays favoured, with over one atom a nm² of its foreign elements on the face, through all the doses (in unlimited growth, the precursor's) of the last cycle, or of most of the last ones where they swing. One usually is after some dose, so a real film may be impure. Growth doesn't count as self-limited where a longer dose of the precursor, or of a co-reactant with Al or Zn, was found to raise the deposit steeply, to several layers. All four functionals put every checked deposition from a halide, a carbonyl or RuO4 too far uphill, by about half of its enthalpy's mean size, so a lack of growth, or etching, may be false even where they agree. This model missed our pass mark against published processes (70% of each outcome right, and temperatures within 50 K, better than guessing their median and 75% in order). So did an earlier version, whose cases guided its changes. It ran at its own doses, on flat faces, and is fitted to no case, but wasn't built blind to any. Growth counted, self-limited or not, at any temperature that the paper tried, unless one foreign solid stayed favoured. The figures are rev-vdW-DF2's. Its new cases are too few for a pass. Of 6 processes that grew the metal, it grew it in 3, but all of those are just old cases with one more dose. In 6 that grew an oxide or a nitride, it grew no metal, but nothing else either. For 7 precursors, its temperatures of decomposition were a mean 219 K from the published ones (42% of the absolute temperature; +162 K with its sign), or 120 K (23%; +40 K) if their carbon can become graphite, against 85 K for guessing their median. Many of the published ones are only upper bounds, and one is disputed. On the old cases, which are no test of the changes, it grew the metal in 19 of the 24 that did (RPBE in 4, and rev-vdW-DF2 in 2 if every adsorbate crowds every other), and wrongly in 3 of the 11 that didn't. It was off by 78 K (16%; +58 K) in 18 lowest reported temperatures of growth, against 47 K for guessing, and by 267 K (50%; +255 K) in 8 of decomposition, or 126 K (24%; +37 K) with graphite, against 86 K. Temperatures outside 50 to 650 °C count as those ends, and without graphite 9 of the 15 precursors didn't decompose below 650 °C. Most of the processes that grew the metal burn the ligands of Ru, Rh or Ir, and none confirms the model's growth from a chloride, or of a silicide or an aluminide. The model also missed our pass mark on published processes for Co, Cu, Ni, Pt, W and four nitrides, with no silicide or aluminide among them. They were listed beforehand, but the model was then changed after runs on closely related cycles, and a few weren't calculated. In rev-vdW-DF2 it grew the metal in 13 of 15 that did (7 if every adsorbate crowds every other, and 4 in RPBE), though two of those were only a Cu precursor's own decomposition. The count stayed at 13 until more of nitrogen's steps were added, which made it 14, but that came after these results had been seen, so the gain is no test. It grew the metal in just 2 of 12 more that had been set aside as poorer tests. It grew a conducting nitride in 2 of 10 that did, and only from 450 °C. Of 28 that gave an oxide, another nitride or nothing, it wrongly grew the conductor in 11 (4 with that crowding), and nothing in 14. With O₂ or O₃ as the only co-reactant, all 12 processes of Co, Cu, Ni and W really gave oxides, but it gave the metal in 7. It was off by a mean 122 K (23% of the absolute temperature; +89 K with its sign) in 11 lowest reported temperatures of growth, most of all on the nitrides, against 79 K for guessing their median. In 11 temperatures of decomposition, many only bounds and none on Cu or Ni, it was off by 264 K (51%; +264 K), or 135 K (26%; +84 K) with graphite, against 66 K. Those figures count as 650 °C the 2 that didn't grow below that, and the 7 that didn't decompose (1 with graphite)."], "members": [{"member": "Mo((CH3)3CN)2(N(CH3)2)2", "note": "None up to 923 K in RPBE. Perhaps lower in rev-vdW-DF2, r²SCAN+rVV10 and optB88-vdW. The precursor's carbon has no sink in the model's main runs, so any that stays shuts the face, and limits the growth by assumption. A lack of deposition by the precursor alone, or a window's upper end, is therefore no sign that it's stable. In the other limit, if its carbon can also become graphite with no barrier, which may be too easy, the precursor alone first goes on depositing at 225 °C in rev-vdW-DF2. Only bare C atoms and chains become graphite, so any other fragments can jam the face, and delay that by over 100 K. Near or below the simulated amounts of N*, DFT's layers rebuild the face or react, so their saturation is unsure, and a real face may go on reacting."}, {"member": "Mo(C6H6)2", "note": "None up to 923 K in RPBE. Perhaps lower in rev-vdW-DF2, r²SCAN+rVV10 and optB88-vdW. The precursor's carbon has no sink in the model's main runs, so any that stays shuts the face, and limits the growth by assumption. A lack of deposition by the precursor alone, or a window's upper end, is therefore no sign that it's stable. In the other limit, if its carbon can also become graphite with no barrier, which may be too easy, the precursor alone first goes on depositing at 250 °C in rev-vdW-DF2. Only bare C atoms and chains become graphite, so any other fragments can jam the face, and delay that by over 100 K."}, {"member": "Mo(CH2CHCH2)Cp(CO)2", "note": "Perhaps lower in rev-vdW-DF2, r²SCAN+rVV10, optB88-vdW and RPBE. As the precursor lands, a ligand already lets go of much of its hold on the metal, so its binding includes that, and its first barriers aren't those of the whole molecule. Whether a search finds such a form is partly chance, and can make similar precursors' binding differ by over 2 eV. The precursor's carbon has no sink in the model's main runs, so any that stays shuts the face, and limits the growth by assumption. A lack of deposition by the precursor alone, or a window's upper end, is therefore no sign that it's stable. In the other limit, if its carbon can also become graphite with no barrier, which may be too easy, the precursor alone first goes on depositing at 150 °C in rev-vdW-DF2. Only bare C atoms and chains become graphite, so any other fragments can jam the face, and delay that by over 100 K. Near or below the simulated amounts of O*, DFT's layers rebuild the face or react, so their saturation is unsure, and a real face may go on reacting."}, {"member": "Mo(CO)6", "note": "At 200 °C in RPBE the deposit rises in step with the precursor's dose, though the precursor alone deposits almost nothing. That run has only the shared steps, and may crowd the precursor's own O, N or Si differently, so either result may be false. The precursor's carbon has no sink in the model's main runs, so any that stays shuts the face, and limits the growth by assumption. A lack of deposition by the precursor alone, or a window's upper end, is therefore no sign that it's stable. In the other limit, if its carbon can also become graphite with no barrier, which may be too easy, the precursor alone first goes on depositing at 100 °C in rev-vdW-DF2. Only bare C atoms and chains become graphite, so any other fragments can jam the face, and delay that by over 100 K. In r²SCAN+rVV10 the equations couldn't be integrated at some temperatures up to 400 °C, which count as giving no growth. Near or below the simulated amounts of O*, DFT's layers rebuild the face or react, so their saturation is unsure, and a real face may go on reacting.", "rev-vdW-DF2": 373.0, "r²SCAN+rVV10": 373.0, "optB88-vdW": 373.0}, {"member": "Mo(N(CH3)2)4", "note": "Perhaps lower in rev-vdW-DF2, r²SCAN+rVV10, optB88-vdW and RPBE. The precursor's carbon has no sink in the model's main runs, so any that stays shuts the face, and limits the growth by assumption. A lack of deposition by the precursor alone, or a window's upper end, is therefore no sign that it's stable. In the other limit, if its carbon can also become graphite with no barrier, which may be too easy, the precursor alone first goes on depositing at 225 °C in rev-vdW-DF2. Only bare C atoms and chains become graphite, so any other fragments can jam the face, and delay that by over 100 K. Near or below the simulated amounts of N*, DFT's layers rebuild the face or react, so their saturation is unsure, and a real face may go on reacting."}, {"member": "Mo(PhEt)2", "note": "None up to 923 K in RPBE. Perhaps lower in rev-vdW-DF2, r²SCAN+rVV10 and optB88-vdW. At 525 °C in rev-vdW-DF2; 325 °C in r²SCAN+rVV10; 175 and 500 °C in optB88-vdW the deposit rises in step with the precursor's dose, though the precursor alone deposits almost nothing. That run has only the shared steps, and may crowd the precursor's own O, N or Si differently, so either result may be false. As the precursor lands, a ligand already lets go of much of its hold on the metal, so its binding includes that, and its first barriers aren't those of the whole molecule. Whether a search finds such a form is partly chance, and can make similar precursors' binding differ by over 2 eV. The precursor's carbon has no sink in the model's main runs, so any that stays shuts the face, and limits the growth by assumption. A lack of deposition by the precursor alone, or a window's upper end, is therefore no sign that it's stable. In the other limit, if its carbon can also become graphite with no barrier, which may be too easy, the precursor alone first goes on depositing at 50 °C in rev-vdW-DF2. Only bare C atoms and chains become graphite, so any other fragments can jam the face, and delay that by over 100 K."}, {"member": "MoCp(CO)2(NO)", "note": "As the precursor lands, a ligand already lets go of much of its hold on the metal, so its binding includes that, and its first barriers aren't those of the whole molecule. Whether a search finds such a form is partly chance, and can make similar precursors' binding differ by over 2 eV. The precursor's carbon has no sink in the model's main runs, so any that stays shuts the face, and limits the growth by assumption. A lack of deposition by the precursor alone, or a window's upper end, is therefore no sign that it's stable. In the other limit, if its carbon can also become graphite with no barrier, which may be too easy, the precursor alone first goes on depositing at 300 °C in rev-vdW-DF2. Only bare C atoms and chains become graphite, so any other fragments can jam the face, and delay that by over 100 K. Near or below the simulated amounts of N* and O*, DFT's layers rebuild the face or react, so their saturation is unsure, and a real face may go on reacting.", "rev-vdW-DF2": 373.0}, {"member": "MoH2Cp2", "note": "Perhaps lower in rev-vdW-DF2, r²SCAN+rVV10, optB88-vdW and RPBE. With shared crowding, 373 K. As the precursor lands, a ligand already lets go of much of its hold on the metal, so its binding includes that, and its first barriers aren't those of the whole molecule. Whether a search finds such a form is partly chance, and can make similar precursors' binding differ by over 2 eV. The precursor's carbon has no sink in the model's main runs, so any that stays shuts the face, and limits the growth by assumption. A lack of deposition by the precursor alone, or a window's upper end, is therefore no sign that it's stable. In the other limit, if its carbon can also become graphite with no barrier, which may be too easy, the precursor alone first goes on depositing at 125 °C in rev-vdW-DF2. Only bare C atoms and chains become graphite, so any other fragments can jam the face, and delay that by over 100 K."}, {"member": "MoO2(acac)2", "note": "Perhaps lower in rev-vdW-DF2, r²SCAN+rVV10, optB88-vdW and RPBE. As the precursor lands, a ligand already lets go of much of its hold on the metal, so its binding includes that, and its first barriers aren't those of the whole molecule. Whether a search finds such a form is partly chance, and can make similar precursors' binding differ by over 2 eV. The precursor's carbon has no sink in the model's main runs, so any that stays shuts the face, and limits the growth by assumption. A lack of deposition by the precursor alone, or a window's upper end, is therefore no sign that it's stable. In the other limit, if its carbon can also become graphite with no barrier, which may be too easy, the precursor alone first goes on depositing at 475 °C in rev-vdW-DF2. Only bare C atoms and chains become graphite, so any other fragments can jam the face, and delay that by over 100 K. In rev-vdW-DF2 at 175 to 650 °C the cycles leave over 1.5 units of adsorbed oxide on each nm². Its crowding is from DFT's layers, which from 5 or 6 units a nm² are two storeys of linked oxide, so a real face may go on oxidising. Those curves are unsure among O*, and any oxyhalides keep their footprints. Near or below the simulated amounts of O*, DFT's layers rebuild the face or react, so their saturation is unsure, and a real face may go on reacting."}]}, {"quantity": "the lowest temperature at which the precursor by itself goes on depositing if its carbon can also become graphite with no barrier, in K", "methods_and_checks": ["Our own mean-field simulations of thermal ALD on one face of the film, every 25 °C from 50 to 650 °C, with rate constants from plane-wave DFT: rev-vdW-DF2's structures and vibrations, and each functional's single points. Doses are 10 Pa of the precursor for 2 s and 100 Pa of each co-reactant for 10 s. optB88-vdW is close kin to rev-vdW-DF2, and RPBE has no dispersion, which can give a molecule a false barrier to landing. The model has only the film's own surface and buries free carbon only where a quantity says so, so it can miss the decomposition that ends a real window. It assumes that by-products never return, so that an uphill cycle can run, that a dose of Si or B limits itself, and that just one layer of a compound film can react in a cycle, and mixes freely. It also assumes that H and a co-reactant's own species don't crowd the precursor's, though in DFT's layers they do. Many windows rest on that, so a note gives rev-vdW-DF2's value with shared crowding where it differs. Each cycle has its own list of steps, whose choice can change a carbon-bearing precursor's growth hundreds of times, and decide whether there is any. A full layer can jam, since a step's products need their whole size in it, which can give a false lack of growth. Growth can be very sensitive to those sizes: making one residue 7% smaller cut one cycle's a hundredfold, and giving fragments that differ only in H their own sizes, in place of one, moved some onsets by over 200 K, in several functionals alike. Growth counts as the film's where it's near its composition, the precursor doesn't go on depositing with its residues, and no one foreign solid stays favoured, with over one atom a nm² of its foreign elements on the face, through all the doses (in unlimited growth, the precursor's) of the last cycle, or of most of the last ones where they swing. One usually is after some dose, so a real film may be impure. Growth doesn't count as self-limited where a longer dose of the precursor, or of a co-reactant with Al or Zn, was found to raise the deposit steeply, to several layers. All four functionals put every checked deposition from a halide, a carbonyl or RuO4 too far uphill, by about half of its enthalpy's mean size, so a lack of growth, or etching, may be false even where they agree. This model missed our pass mark against published processes (70% of each outcome right, and temperatures within 50 K, better than guessing their median and 75% in order). So did an earlier version, whose cases guided its changes. It ran at its own doses, on flat faces, and is fitted to no case, but wasn't built blind to any. Growth counted, self-limited or not, at any temperature that the paper tried, unless one foreign solid stayed favoured. The figures are rev-vdW-DF2's. Its new cases are too few for a pass. Of 6 processes that grew the metal, it grew it in 3, but all of those are just old cases with one more dose. In 6 that grew an oxide or a nitride, it grew no metal, but nothing else either. For 7 precursors, its temperatures of decomposition were a mean 219 K from the published ones (42% of the absolute temperature; +162 K with its sign), or 120 K (23%; +40 K) if their carbon can become graphite, against 85 K for guessing their median. Many of the published ones are only upper bounds, and one is disputed. On the old cases, which are no test of the changes, it grew the metal in 19 of the 24 that did (RPBE in 4, and rev-vdW-DF2 in 2 if every adsorbate crowds every other), and wrongly in 3 of the 11 that didn't. It was off by 78 K (16%; +58 K) in 18 lowest reported temperatures of growth, against 47 K for guessing, and by 267 K (50%; +255 K) in 8 of decomposition, or 126 K (24%; +37 K) with graphite, against 86 K. Temperatures outside 50 to 650 °C count as those ends, and without graphite 9 of the 15 precursors didn't decompose below 650 °C. Most of the processes that grew the metal burn the ligands of Ru, Rh or Ir, and none confirms the model's growth from a chloride, or of a silicide or an aluminide. The model also missed our pass mark on published processes for Co, Cu, Ni, Pt, W and four nitrides, with no silicide or aluminide among them. They were listed beforehand, but the model was then changed after runs on closely related cycles, and a few weren't calculated. In rev-vdW-DF2 it grew the metal in 13 of 15 that did (7 if every adsorbate crowds every other, and 4 in RPBE), though two of those were only a Cu precursor's own decomposition. The count stayed at 13 until more of nitrogen's steps were added, which made it 14, but that came after these results had been seen, so the gain is no test. It grew the metal in just 2 of 12 more that had been set aside as poorer tests. It grew a conducting nitride in 2 of 10 that did, and only from 450 °C. Of 28 that gave an oxide, another nitride or nothing, it wrongly grew the conductor in 11 (4 with that crowding), and nothing in 14. With O₂ or O₃ as the only co-reactant, all 12 processes of Co, Cu, Ni and W really gave oxides, but it gave the metal in 7. It was off by a mean 122 K (23% of the absolute temperature; +89 K with its sign) in 11 lowest reported temperatures of growth, most of all on the nitrides, against 79 K for guessing their median. In 11 temperatures of decomposition, many only bounds and none on Cu or Ni, it was off by 264 K (51%; +264 K), or 135 K (26%; +84 K) with graphite, against 66 K. Those figures count as 650 °C the 2 that didn't grow below that, and the 7 that didn't decompose (1 with graphite)."], "members": [{"member": "Mo((CH3)3CN)2(N(CH3)2)2", "note": "No temperature can be given in RPBE. The precursor's carbon has no sink in the model's main runs, so any that stays shuts the face, and limits the growth by assumption. A lack of deposition by the precursor alone, or a window's upper end, is therefore no sign that it's stable. In the other limit, if its carbon can also become graphite with no barrier, which may be too easy, the precursor alone first goes on depositing at 225 °C in rev-vdW-DF2. Only bare C atoms and chains become graphite, so any other fragments can jam the face, and delay that by over 100 K. Near or below the simulated amounts of N*, DFT's layers rebuild the face or react, so their saturation is unsure, and a real face may go on reacting.", "rev-vdW-DF2": 498.0, "r²SCAN+rVV10": 523.0, "optB88-vdW": 523.0}, {"member": "Mo(C6H6)2", "note": "No temperature can be given in RPBE. The precursor's carbon has no sink in the model's main runs, so any that stays shuts the face, and limits the growth by assumption. A lack of deposition by the precursor alone, or a window's upper end, is therefore no sign that it's stable. In the other limit, if its carbon can also become graphite with no barrier, which may be too easy, the precursor alone first goes on depositing at 250 °C in rev-vdW-DF2. Only bare C atoms and chains become graphite, so any other fragments can jam the face, and delay that by over 100 K.", "rev-vdW-DF2": 523.0, "r²SCAN+rVV10": 573.0, "optB88-vdW": 498.0}, {"member": "Mo(CH2CHCH2)Cp(CO)2", "note": "No temperature can be given in RPBE. With shared crowding, 448 K. As the precursor lands, a ligand already lets go of much of its hold on the metal, so its binding includes that, and its first barriers aren't those of the whole molecule. Whether a search finds such a form is partly chance, and can make similar precursors' binding differ by over 2 eV. The precursor's carbon has no sink in the model's main runs, so any that stays shuts the face, and limits the growth by assumption. A lack of deposition by the precursor alone, or a window's upper end, is therefore no sign that it's stable. In the other limit, if its carbon can also become graphite with no barrier, which may be too easy, the precursor alone first goes on depositing at 150 °C in rev-vdW-DF2. Only bare C atoms and chains become graphite, so any other fragments can jam the face, and delay that by over 100 K. Near or below the simulated amounts of O*, DFT's layers rebuild the face or react, so their saturation is unsure, and a real face may go on reacting."}, {"member": "Mo(CO)6", "note": "At 200 °C in RPBE the deposit rises in step with the precursor's dose, though the precursor alone deposits almost nothing. That run has only the shared steps, and may crowd the precursor's own O, N or Si differently, so either result may be false. The precursor's carbon has no sink in the model's main runs, so any that stays shuts the face, and limits the growth by assumption. A lack of deposition by the precursor alone, or a window's upper end, is therefore no sign that it's stable. In the other limit, if its carbon can also become graphite with no barrier, which may be too easy, the precursor alone first goes on depositing at 100 °C in rev-vdW-DF2. Only bare C atoms and chains become graphite, so any other fragments can jam the face, and delay that by over 100 K. In r²SCAN+rVV10 the equations couldn't be integrated at some temperatures up to 400 °C, which count as giving no growth. Near or below the simulated amounts of O*, DFT's layers rebuild the face or react, so their saturation is unsure, and a real face may go on reacting.", "rev-vdW-DF2": 373.0, "r²SCAN+rVV10": 373.0, "optB88-vdW": 373.0, "RPBE": 498.0}, {"member": "Mo(N(CH3)2)4", "note": "No temperature can be given in RPBE. Perhaps lower in optB88-vdW. The precursor's carbon has no sink in the model's main runs, so any that stays shuts the face, and limits the growth by assumption. A lack of deposition by the precursor alone, or a window's upper end, is therefore no sign that it's stable. In the other limit, if its carbon can also become graphite with no barrier, which may be too easy, the precursor alone first goes on depositing at 225 °C in rev-vdW-DF2. Only bare C atoms and chains become graphite, so any other fragments can jam the face, and delay that by over 100 K. Near or below the simulated amounts of N*, DFT's layers rebuild the face or react, so their saturation is unsure, and a real face may go on reacting.", "rev-vdW-DF2": 498.0, "r²SCAN+rVV10": 523.0}, {"member": "Mo(PhEt)2", "note": "No temperature can be given in RPBE. Perhaps lower in rev-vdW-DF2 and r²SCAN+rVV10. At 525 °C in rev-vdW-DF2; 325 °C in r²SCAN+rVV10; 175 and 500 °C in optB88-vdW the deposit rises in step with the precursor's dose, though the precursor alone deposits almost nothing. That run has only the shared steps, and may crowd the precursor's own O, N or Si differently, so either result may be false. As the precursor lands, a ligand already lets go of much of its hold on the metal, so its binding includes that, and its first barriers aren't those of the whole molecule. Whether a search finds such a form is partly chance, and can make similar precursors' binding differ by over 2 eV. The precursor's carbon has no sink in the model's main runs, so any that stays shuts the face, and limits the growth by assumption. A lack of deposition by the precursor alone, or a window's upper end, is therefore no sign that it's stable. In the other limit, if its carbon can also become graphite with no barrier, which may be too easy, the precursor alone first goes on depositing at 50 °C in rev-vdW-DF2. Only bare C atoms and chains become graphite, so any other fragments can jam the face, and delay that by over 100 K."}, {"member": "MoCp(CO)2(NO)", "note": "With shared crowding, 598 K. As the precursor lands, a ligand already lets go of much of its hold on the metal, so its binding includes that, and its first barriers aren't those of the whole molecule. Whether a search finds such a form is partly chance, and can make similar precursors' binding differ by over 2 eV. The precursor's carbon has no sink in the model's main runs, so any that stays shuts the face, and limits the growth by assumption. A lack of deposition by the precursor alone, or a window's upper end, is therefore no sign that it's stable. In the other limit, if its carbon can also become graphite with no barrier, which may be too easy, the precursor alone first goes on depositing at 300 °C in rev-vdW-DF2. Only bare C atoms and chains become graphite, so any other fragments can jam the face, and delay that by over 100 K. Near or below the simulated amounts of N* and O*, DFT's layers rebuild the face or react, so their saturation is unsure, and a real face may go on reacting.", "rev-vdW-DF2": 573.0, "r²SCAN+rVV10": 598.0, "optB88-vdW": 498.0, "RPBE": 673.0}, {"member": "MoH2Cp2", "note": "As the precursor lands, a ligand already lets go of much of its hold on the metal, so its binding includes that, and its first barriers aren't those of the whole molecule. Whether a search finds such a form is partly chance, and can make similar precursors' binding differ by over 2 eV. The precursor's carbon has no sink in the model's main runs, so any that stays shuts the face, and limits the growth by assumption. A lack of deposition by the precursor alone, or a window's upper end, is therefore no sign that it's stable. In the other limit, if its carbon can also become graphite with no barrier, which may be too easy, the precursor alone first goes on depositing at 125 °C in rev-vdW-DF2. Only bare C atoms and chains become graphite, so any other fragments can jam the face, and delay that by over 100 K.", "RPBE": 448.0}, {"member": "MoO2(acac)2", "note": "As the precursor lands, a ligand already lets go of much of its hold on the metal, so its binding includes that, and its first barriers aren't those of the whole molecule. Whether a search finds such a form is partly chance, and can make similar precursors' binding differ by over 2 eV. The precursor's carbon has no sink in the model's main runs, so any that stays shuts the face, and limits the growth by assumption. A lack of deposition by the precursor alone, or a window's upper end, is therefore no sign that it's stable. In the other limit, if its carbon can also become graphite with no barrier, which may be too easy, the precursor alone first goes on depositing at 475 °C in rev-vdW-DF2. Only bare C atoms and chains become graphite, so any other fragments can jam the face, and delay that by over 100 K. In rev-vdW-DF2 at 175 to 650 °C the cycles leave over 1.5 units of adsorbed oxide on each nm². Its crowding is from DFT's layers, which from 5 or 6 units a nm² are two storeys of linked oxide, so a real face may go on oxidising. Those curves are unsure among O*, and any oxyhalides keep their footprints. Near or below the simulated amounts of O*, DFT's layers rebuild the face or react, so their saturation is unsure, and a real face may go on reacting.", "rev-vdW-DF2": 748.0, "r²SCAN+rVV10": 773.0, "optB88-vdW": 548.0, "RPBE": 623.0}]}, {"quantity": "the width of the film's window of self-limited growth up to 400 °C, in K (25 for each temperature in it)", "methods_and_checks": ["Our own mean-field simulations of thermal ALD on one face of the film, every 25 °C from 50 to 650 °C, with rate constants from plane-wave DFT: rev-vdW-DF2's structures and vibrations, and each functional's single points. Doses are 10 Pa of the precursor for 2 s and 100 Pa of each co-reactant for 10 s. optB88-vdW is close kin to rev-vdW-DF2, and RPBE has no dispersion, which can give a molecule a false barrier to landing. The model has only the film's own surface and buries free carbon only where a quantity says so, so it can miss the decomposition that ends a real window. It assumes that by-products never return, so that an uphill cycle can run, that a dose of Si or B limits itself, and that just one layer of a compound film can react in a cycle, and mixes freely. It also assumes that H and a co-reactant's own species don't crowd the precursor's, though in DFT's layers they do. Many windows rest on that, so a note gives rev-vdW-DF2's value with shared crowding where it differs. Each cycle has its own list of steps, whose choice can change a carbon-bearing precursor's growth hundreds of times, and decide whether there is any. A full layer can jam, since a step's products need their whole size in it, which can give a false lack of growth. Growth can be very sensitive to those sizes: making one residue 7% smaller cut one cycle's a hundredfold, and giving fragments that differ only in H their own sizes, in place of one, moved some onsets by over 200 K, in several functionals alike. Growth counts as the film's where it's near its composition, the precursor doesn't go on depositing with its residues, and no one foreign solid stays favoured, with over one atom a nm² of its foreign elements on the face, through all the doses (in unlimited growth, the precursor's) of the last cycle, or of most of the last ones where they swing. One usually is after some dose, so a real film may be impure. Growth doesn't count as self-limited where a longer dose of the precursor, or of a co-reactant with Al or Zn, was found to raise the deposit steeply, to several layers. All four functionals put every checked deposition from a halide, a carbonyl or RuO4 too far uphill, by about half of its enthalpy's mean size, so a lack of growth, or etching, may be false even where they agree. This model missed our pass mark against published processes (70% of each outcome right, and temperatures within 50 K, better than guessing their median and 75% in order). So did an earlier version, whose cases guided its changes. It ran at its own doses, on flat faces, and is fitted to no case, but wasn't built blind to any. Growth counted, self-limited or not, at any temperature that the paper tried, unless one foreign solid stayed favoured. The figures are rev-vdW-DF2's. Its new cases are too few for a pass. Of 6 processes that grew the metal, it grew it in 3, but all of those are just old cases with one more dose. In 6 that grew an oxide or a nitride, it grew no metal, but nothing else either. For 7 precursors, its temperatures of decomposition were a mean 219 K from the published ones (42% of the absolute temperature; +162 K with its sign), or 120 K (23%; +40 K) if their carbon can become graphite, against 85 K for guessing their median. Many of the published ones are only upper bounds, and one is disputed. On the old cases, which are no test of the changes, it grew the metal in 19 of the 24 that did (RPBE in 4, and rev-vdW-DF2 in 2 if every adsorbate crowds every other), and wrongly in 3 of the 11 that didn't. It was off by 78 K (16%; +58 K) in 18 lowest reported temperatures of growth, against 47 K for guessing, and by 267 K (50%; +255 K) in 8 of decomposition, or 126 K (24%; +37 K) with graphite, against 86 K. Temperatures outside 50 to 650 °C count as those ends, and without graphite 9 of the 15 precursors didn't decompose below 650 °C. Most of the processes that grew the metal burn the ligands of Ru, Rh or Ir, and none confirms the model's growth from a chloride, or of a silicide or an aluminide. The model also missed our pass mark on published processes for Co, Cu, Ni, Pt, W and four nitrides, with no silicide or aluminide among them. They were listed beforehand, but the model was then changed after runs on closely related cycles, and a few weren't calculated. In rev-vdW-DF2 it grew the metal in 13 of 15 that did (7 if every adsorbate crowds every other, and 4 in RPBE), though two of those were only a Cu precursor's own decomposition. The count stayed at 13 until more of nitrogen's steps were added, which made it 14, but that came after these results had been seen, so the gain is no test. It grew the metal in just 2 of 12 more that had been set aside as poorer tests. It grew a conducting nitride in 2 of 10 that did, and only from 450 °C. Of 28 that gave an oxide, another nitride or nothing, it wrongly grew the conductor in 11 (4 with that crowding), and nothing in 14. With O₂ or O₃ as the only co-reactant, all 12 processes of Co, Cu, Ni and W really gave oxides, but it gave the metal in 7. It was off by a mean 122 K (23% of the absolute temperature; +89 K with its sign) in 11 lowest reported temperatures of growth, most of all on the nitrides, against 79 K for guessing their median. In 11 temperatures of decomposition, many only bounds and none on Cu or Ni, it was off by 264 K (51%; +264 K), or 135 K (26%; +84 K) with graphite, against 66 K. Those figures count as 650 °C the 2 that didn't grow below that, and the 7 that didn't decompose (1 with graphite)."], "members": [{"member": "Mo((CH3)3CN)2(N(CH3)2)2", "note": "With shared crowding, 0 K. The precursor's own deposition leaves 0 K of rev-vdW-DF2's window if its carbon can also become graphite with no barrier. At 375 °C rev-vdW-DF2 favours solid MoC after Mo((CH3)3CN)2(N(CH3)2)2, by 0.28 eV an atom; and MoO2 after H2O, by 0.63 eV an atom. The model keeps such atoms on top, for another dose to remove, so a real film may be less pure, or that solid. The precursor's carbon has no sink in the model's main runs, so any that stays shuts the face, and limits the growth by assumption. A lack of deposition by the precursor alone, or a window's upper end, is therefore no sign that it's stable. In the other limit, if its carbon can also become graphite with no barrier, which may be too easy, the precursor alone first goes on depositing at 225 °C in rev-vdW-DF2. Only bare C atoms and chains become graphite, so any other fragments can jam the face, and delay that by over 100 K. Near or below the simulated amounts of N* and O*, DFT's layers rebuild the face or react, so their saturation is unsure, and a real face may go on reacting.", "rev-vdW-DF2": 75.0, "r²SCAN+rVV10": 25.0, "RPBE": 0.0}, {"member": "Mo(C6H6)2", "note": "With shared crowding, 0 K. The precursor's own deposition leaves 25 K of rev-vdW-DF2's window if its carbon can also become graphite with no barrier. At 375 °C rev-vdW-DF2 favours solid C after Mo(C6H6)2, by 0.51 eV an atom; and MoO2 after H2O, by 0.63 eV an atom. The model keeps such atoms on top, for another dose to remove, so a real film may be less pure, or that solid. The precursor's carbon has no sink in the model's main runs, so any that stays shuts the face, and limits the growth by assumption. A lack of deposition by the precursor alone, or a window's upper end, is therefore no sign that it's stable. In the other limit, if its carbon can also become graphite with no barrier, which may be too easy, the precursor alone first goes on depositing at 250 °C in rev-vdW-DF2. Only bare C atoms and chains become graphite, so any other fragments can jam the face, and delay that by over 100 K. Near or below the simulated amounts of O*, DFT's layers rebuild the face or react, so their saturation is unsure, and a real face may go on reacting.", "rev-vdW-DF2": 100.0, "optB88-vdW": 75.0, "RPBE": 0.0}, {"member": "Mo(CH2CHCH2)Cp(CO)2", "note": "With shared crowding, 0 K. The precursor's own deposition leaves 0 K of rev-vdW-DF2's window if its carbon can also become graphite with no barrier. At 375 °C rev-vdW-DF2 favours solid C after Mo(CH2CHCH2)Cp(CO)2, by 0.48 eV an atom; and MoO2 after H2O, by 0.63 eV an atom. The model keeps such atoms on top, for another dose to remove, so a real film may be less pure, or that solid. As the precursor lands, a ligand already lets go of much of its hold on the metal, so its binding includes that, and its first barriers aren't those of the whole molecule. Whether a search finds such a form is partly chance, and can make similar precursors' binding differ by over 2 eV. The precursor's carbon has no sink in the model's main runs, so any that stays shuts the face, and limits the growth by assumption. A lack of deposition by the precursor alone, or a window's upper end, is therefore no sign that it's stable. In the other limit, if its carbon can also become graphite with no barrier, which may be too easy, the precursor alone first goes on depositing at 150 °C in rev-vdW-DF2. Only bare C atoms and chains become graphite, so any other fragments can jam the face, and delay that by over 100 K. At 150 to 200 °C in rev-vdW-DF2; 175 to 225 °C in r²SCAN+rVV10; 175 °C in optB88-vdW the cycles don't settle, but swing, and their mean is given. Such swings need the model's uniform layer, and may not be real. Near or below the simulated amounts of O*, DFT's layers rebuild the face or react, so their saturation is unsure, and a real face may go on reacting.", "rev-vdW-DF2": 100.0, "optB88-vdW": 100.0, "RPBE": 150.0}, {"member": "Mo(CO)6", "note": "At 200 °C in RPBE the deposit rises in step with the precursor's dose, though the precursor alone deposits almost nothing. That run has only the shared steps, and may crowd the precursor's own O, N or Si differently, so either result may be false. The precursor's carbon has no sink in the model's main runs, so any that stays shuts the face, and limits the growth by assumption. A lack of deposition by the precursor alone, or a window's upper end, is therefore no sign that it's stable. In the other limit, if its carbon can also become graphite with no barrier, which may be too easy, the precursor alone first goes on depositing at 100 °C in rev-vdW-DF2. Only bare C atoms and chains become graphite, so any other fragments can jam the face, and delay that by over 100 K. In r²SCAN+rVV10 the equations couldn't be integrated at some temperatures up to 400 °C, which count as giving no growth. Near or below the simulated amounts of O*, DFT's layers rebuild the face or react, so their saturation is unsure, and a real face may go on reacting.", "rev-vdW-DF2": 0.0, "r²SCAN+rVV10": 0.0, "optB88-vdW": 0.0, "RPBE": 0.0}, {"member": "Mo(N(CH3)2)4", "note": "With shared crowding, 0 K. The precursor's own deposition leaves 0 K of rev-vdW-DF2's window if its carbon can also become graphite with no barrier. At 375 °C rev-vdW-DF2 favours solid MoC after Mo(N(CH3)2)4, by 0.28 eV an atom; and MoO2 after H2O, by 0.63 eV an atom. The model keeps such atoms on top, for another dose to remove, so a real film may be less pure, or that solid. The precursor's carbon has no sink in the model's main runs, so any that stays shuts the face, and limits the growth by assumption. A lack of deposition by the precursor alone, or a window's upper end, is therefore no sign that it's stable. In the other limit, if its carbon can also become graphite with no barrier, which may be too easy, the precursor alone first goes on depositing at 225 °C in rev-vdW-DF2. Only bare C atoms and chains become graphite, so any other fragments can jam the face, and delay that by over 100 K. Near or below the simulated amounts of N* and O*, DFT's layers rebuild the face or react, so their saturation is unsure, and a real face may go on reacting.", "rev-vdW-DF2": 75.0, "r²SCAN+rVV10": 25.0, "RPBE": 0.0}, {"member": "Mo(PhEt)2", "note": "With shared crowding, 0 K. The precursor's own deposition leaves 0 K of rev-vdW-DF2's window if its carbon can also become graphite with no barrier. At 375 °C rev-vdW-DF2 favours solid MoC after Mo(PhEt)2, by 0.30 eV an atom; and MoO2 after H2O, by 0.63 eV an atom. The model keeps such atoms on top, for another dose to remove, so a real film may be less pure, or that solid. At 525 °C in rev-vdW-DF2; 325 °C in r²SCAN+rVV10; 175 and 500 °C in optB88-vdW the deposit rises in step with the precursor's dose, though the precursor alone deposits almost nothing. That run has only the shared steps, and may crowd the precursor's own O, N or Si differently, so either result may be false. As the precursor lands, a ligand already lets go of much of its hold on the metal, so its binding includes that, and its first barriers aren't those of the whole molecule. Whether a search finds such a form is partly chance, and can make similar precursors' binding differ by over 2 eV. The precursor's carbon has no sink in the model's main runs, so any that stays shuts the face, and limits the growth by assumption. A lack of deposition by the precursor alone, or a window's upper end, is therefore no sign that it's stable. In the other limit, if its carbon can also become graphite with no barrier, which may be too easy, the precursor alone first goes on depositing at 50 °C in rev-vdW-DF2. Only bare C atoms and chains become graphite, so any other fragments can jam the face, and delay that by over 100 K. Growth counts as self-limited at 375 to 500 °C in rev-vdW-DF2; 175 and 400 to 550 °C in r²SCAN+rVV10; 375 to 475 °C in optB88-vdW, though it's unlimited at a lower temperature. Only thresholds tell the two apart, so it may still rise in step with the dose. Near or below the simulated amounts of O*, DFT's layers rebuild the face or react, so their saturation is unsure, and a real face may go on reacting.", "r²SCAN+rVV10": 25.0, "RPBE": 0.0}, {"member": "MoCl4", "note": "MoO2 leaves as fast as its vapour pressure in the model allows at 600 to 650 °C in RPBE. That rate is an upper bound, and the pressure can be several powers of ten off, so any etching, onset or end of growth there is unsure. Up to 400 °C the film is etched as MoO2Cl2 in only some functionals (325 to 350 °C in RPBE), so that may be their error. Near or below the simulated amounts of O*, DFT's layers rebuild the face or react, so their saturation is unsure, and a real face may go on reacting.", "rev-vdW-DF2": 0.0, "r²SCAN+rVV10": 0.0, "optB88-vdW": 0.0, "RPBE": 0.0}, {"member": "MoCl5", "note": "MoO2 leaves as fast as its vapour pressure in the model allows at 600 to 650 °C in RPBE. That rate is an upper bound, and the pressure can be several powers of ten off, so any etching, onset or end of growth there is unsure. Up to 400 °C the film is etched as MoCl4 in only some functionals (200 to 400 °C in RPBE), so that may be their error. Near or below the simulated amounts of Cl* and O*, DFT's layers rebuild the face or react, so their saturation is unsure, and a real face may go on reacting.", "rev-vdW-DF2": 0.0, "r²SCAN+rVV10": 0.0, "optB88-vdW": 0.0, "RPBE": 0.0}, {"member": "MoCp(CO)2(NO)", "note": "With shared crowding, 0 K. The precursor's own deposition leaves 50 K of rev-vdW-DF2's window if its carbon can also become graphite with no barrier. At 375 °C rev-vdW-DF2 favours solid C after MoCp(CO)2(NO), by 0.70 eV an atom; and MoO2 after H2O, by 0.63 eV an atom. The model keeps such atoms on top, for another dose to remove, so a real film may be less pure, or that solid. As the precursor lands, a ligand already lets go of much of its hold on the metal, so its binding includes that, and its first barriers aren't those of the whole molecule. Whether a search finds such a form is partly chance, and can make similar precursors' binding differ by over 2 eV. The precursor's carbon has no sink in the model's main runs, so any that stays shuts the face, and limits the growth by assumption. A lack of deposition by the precursor alone, or a window's upper end, is therefore no sign that it's stable. In the other limit, if its carbon can also become graphite with no barrier, which may be too easy, the precursor alone first goes on depositing at 300 °C in rev-vdW-DF2. Only bare C atoms and chains become graphite, so any other fragments can jam the face, and delay that by over 100 K. Near or below the simulated amounts of N* and O*, DFT's layers rebuild the face or react, so their saturation is unsure, and a real face may go on reacting.", "rev-vdW-DF2": 100.0, "optB88-vdW": 75.0, "RPBE": 175.0}, {"member": "MoF6", "note": "MoO2 leaves as fast as its vapour pressure in the model allows at 600 to 650 °C in RPBE. That rate is an upper bound, and the pressure can be several powers of ten off, so any etching, onset or end of growth there is unsure. Up to 400 °C the film is etched as MoF5 in only some functionals (175 to 325 °C in RPBE), so that may be their error. Up to 400 °C the film is etched as MoF4 in only some functionals (350 to 400 °C in RPBE), so that may be their error. Near or below the simulated amounts of F* and O*, DFT's layers rebuild the face or react, so their saturation is unsure, and a real face may go on reacting.", "rev-vdW-DF2": 0.0, "r²SCAN+rVV10": 0.0, "optB88-vdW": 0.0, "RPBE": 0.0}, {"member": "MoH2Cp2", "note": "With shared crowding, 0 K. The precursor's own deposition leaves 0 K of rev-vdW-DF2's window if its carbon can also become graphite with no barrier. At 350 °C rev-vdW-DF2 favours solid C after MoH2Cp2, by 0.56 eV an atom; and MoO2 after H2O, by 0.62 eV an atom. The model keeps such atoms on top, for another dose to remove, so a real film may be less pure, or that solid. As the precursor lands, a ligand already lets go of much of its hold on the metal, so its binding includes that, and its first barriers aren't those of the whole molecule. Whether a search finds such a form is partly chance, and can make similar precursors' binding differ by over 2 eV. The precursor's carbon has no sink in the model's main runs, so any that stays shuts the face, and limits the growth by assumption. A lack of deposition by the precursor alone, or a window's upper end, is therefore no sign that it's stable. In the other limit, if its carbon can also become graphite with no barrier, which may be too easy, the precursor alone first goes on depositing at 125 °C in rev-vdW-DF2. Only bare C atoms and chains become graphite, so any other fragments can jam the face, and delay that by over 100 K. At 175 °C in rev-vdW-DF2 the cycles don't settle, but swing, and their mean is given. Such swings need the model's uniform layer, and may not be real. Near or below the simulated amounts of O*, DFT's layers rebuild the face or react, so their saturation is unsure, and a real face may go on reacting.", "rev-vdW-DF2": 125.0, "r²SCAN+rVV10": 75.0, "optB88-vdW": 100.0, "RPBE": 125.0}, {"member": "MoO2(acac)2", "note": "As the precursor lands, a ligand already lets go of much of its hold on the metal, so its binding includes that, and its first barriers aren't those of the whole molecule. Whether a search finds such a form is partly chance, and can make similar precursors' binding differ by over 2 eV. The precursor's carbon has no sink in the model's main runs, so any that stays shuts the face, and limits the growth by assumption. A lack of deposition by the precursor alone, or a window's upper end, is therefore no sign that it's stable. In the other limit, if its carbon can also become graphite with no barrier, which may be too easy, the precursor alone first goes on depositing at 475 °C in rev-vdW-DF2. Only bare C atoms and chains become graphite, so any other fragments can jam the face, and delay that by over 100 K. MoO3 leaves as fast as its vapour pressure in the model allows at 625 to 650 °C in rev-vdW-DF2; 300 to 350 °C in RPBE. That rate is an upper bound, and the pressure can be several powers of ten off, so any etching, onset or end of growth there is unsure. Up to 400 °C the film is etched as MoO3 in only some functionals (325 to 400 °C in RPBE), so that may be their error. At 325 °C that gas's vapour pressure is about 1e-17 Pa in rev-vdW-DF2, 1e-21 Pa in r²SCAN+rVV10, 1e-19 Pa in optB88-vdW and 1e-6 Pa in RPBE. In rev-vdW-DF2 at 175 to 650 °C the cycles leave over 1.5 units of adsorbed oxide on each nm². Its crowding is from DFT's layers, which from 5 or 6 units a nm² are two storeys of linked oxide, so a real face may go on oxidising. Those curves are unsure among O*, and any oxyhalides keep their footprints. Near or below the simulated amounts of O*, DFT's layers rebuild the face or react, so their saturation is unsure, and a real face may go on reacting.", "rev-vdW-DF2": 0.0, "r²SCAN+rVV10": 0.0, "optB88-vdW": 0.0, "RPBE": 0.0}, {"member": "MoO2Br2", "note": "MoO2Br or MoO3 leaves as fast as its vapour pressure in the model allows at 625 to 650 °C in rev-vdW-DF2; 525 to 550 °C in r²SCAN+rVV10; 500 to 525 °C in optB88-vdW; 300 to 350 °C in RPBE. That rate is an upper bound, and the pressure can be several powers of ten off, so any etching, onset or end of growth there is unsure. Up to 400 °C the film is etched as MoO3 in only some functionals (325 to 400 °C in RPBE), so that may be their error. At 325 °C that gas's vapour pressure is about 1e-17 Pa in rev-vdW-DF2, 1e-21 Pa in r²SCAN+rVV10, 1e-19 Pa in optB88-vdW and 1e-6 Pa in RPBE. In rev-vdW-DF2 at 125 to 650 °C the cycles leave over 1.5 units of adsorbed oxide on each nm². Its crowding is from DFT's layers, which from 5 or 6 units a nm² are two storeys of linked oxide, so a real face may go on oxidising. Those curves are unsure among O*, and any oxyhalides keep their footprints. Near or below the simulated amounts of O*, DFT's layers rebuild the face or react, so their saturation is unsure, and a real face may go on reacting.", "rev-vdW-DF2": 0.0, "r²SCAN+rVV10": 0.0, "optB88-vdW": 0.0, "RPBE": 0.0}, {"member": "MoO2Cl2", "note": "MoO2Cl or MoO3 leaves as fast as its vapour pressure in the model allows at 625 to 650 °C in rev-vdW-DF2; 500 °C in r²SCAN+rVV10; 300 to 350 °C in RPBE. That rate is an upper bound, and the pressure can be several powers of ten off, so any etching, onset or end of growth there is unsure. Up to 400 °C the film is etched as MoO3 in only some functionals (325 to 400 °C in RPBE), so that may be their error. At 325 °C that gas's vapour pressure is about 1e-17 Pa in rev-vdW-DF2, 1e-21 Pa in r²SCAN+rVV10, 1e-19 Pa in optB88-vdW and 1e-6 Pa in RPBE. Up to 400 °C the film is etched as MoO2Cl in only some functionals (300 °C in RPBE), so that may be their error. At 300 °C that gas's vapour pressure is about 1e-11 Pa in rev-vdW-DF2, 1e-13 Pa in r²SCAN+rVV10, 1e-12 Pa in optB88-vdW and 1e1 Pa in RPBE. In rev-vdW-DF2 at 125 to 650 °C the cycles leave over 1.5 units of adsorbed oxide on each nm². Its crowding is from DFT's layers, which from 5 or 6 units a nm² are two storeys of linked oxide, so a real face may go on oxidising. Those curves are unsure among O*, and any oxyhalides keep their footprints. Near or below the simulated amounts of O*, DFT's layers rebuild the face or react, so their saturation is unsure, and a real face may go on reacting.", "rev-vdW-DF2": 0.0, "r²SCAN+rVV10": 0.0, "optB88-vdW": 0.0, "RPBE": 0.0}, {"member": "MoO2I2", "note": "MoO2I or MoO3 leaves as fast as its vapour pressure in the model allows at 550 and 625 to 650 °C in rev-vdW-DF2; 550 to 650 °C in optB88-vdW; 300 to 350 °C in RPBE. That rate is an upper bound, and the pressure can be several powers of ten off, so any etching, onset or end of growth there is unsure. In rev-vdW-DF2 MoO2I2's dose is over 10,000 times its vapour pressure at 50 to 75 °C, so it would probably just condense there. The model doesn't let it, so any growth there may be false. Up to 400 °C the film is etched as MoO3 in only some functionals (325 to 400 °C in RPBE), so that may be their error. At 325 °C that gas's vapour pressure is about 1e-17 Pa in rev-vdW-DF2, 1e-21 Pa in r²SCAN+rVV10, 1e-19 Pa in optB88-vdW and 1e-6 Pa in RPBE. In rev-vdW-DF2 at 150 to 650 °C the cycles leave over 1.5 units of adsorbed oxide on each nm². Its crowding is from DFT's layers, which from 5 or 6 units a nm² are two storeys of linked oxide, so a real face may go on oxidising. Those curves are unsure among O*, and any oxyhalides keep their footprints. Near or below the simulated amounts of O*, DFT's layers rebuild the face or react, so their saturation is unsure, and a real face may go on reacting.", "rev-vdW-DF2": 0.0, "r²SCAN+rVV10": 0.0, "optB88-vdW": 0.0, "RPBE": 0.0}, {"member": "MoOCl4", "note": "MoO3 leaves as fast as its vapour pressure in the model allows at 625 to 650 °C in rev-vdW-DF2. That rate is an upper bound, and the pressure can be several powers of ten off, so any etching, onset or end of growth there is unsure. Up to 400 °C the film is etched as MoO2Cl2 in only some functionals (175 °C in rev-vdW-DF2; 225 °C in optB88-vdW), so that may be their error. Up to 400 °C the film is etched as MoCl4 in only some functionals (200 °C in optB88-vdW; 150 to 400 °C in RPBE), so that may be their error. In rev-vdW-DF2 at 175 to 650 °C the cycles leave over 1.5 units of adsorbed oxide on each nm². Its crowding is from DFT's layers, which from 5 or 6 units a nm² are two storeys of linked oxide, so a real face may go on oxidising. Those curves are unsure among O*, and any oxyhalides keep their footprints. Near or below the simulated amounts of Cl*, DFT's layers rebuild the face or react, so their saturation is unsure, and a real face may go on reacting.", "rev-vdW-DF2": 0.0, "r²SCAN+rVV10": 0.0, "optB88-vdW": 0.0, "RPBE": 0.0}]}]}